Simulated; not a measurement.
{"formula": "Sr5Pt2In", "space_group": "I4/mcm", "property": "plasma frequency and Fermi velocity", "method": {"name": "r²SCAN", "program": "The DFT code and BoltzTraP2 26.3.1", "known_error": "In our tests on 28 metals, its plasma frequencies missed the measured ones by 13% in the median and were mostly too high, most of all in the magnets Fe and FeSn, at 1.7 and 2.6 times the measured."}, "notes": ["BoltzTraP2 interpolated the bands from 1881 irreducible k-points. The sums over the Fermi surface are at 300 K, without spin–orbit coupling. The plasma frequency is Drude's, unscreened. All electrons are taken to have one mean free path λ, which isn't calculated. Correlations that make electrons heavier are left out."], "structure": {"cell": {"a": 8.291, "c": 15.376}, "sites": [["Sr", "4c", 0, 0, 0], ["Sr", "16l", 0.1709, 0.6709, 0.1336], ["Pt", "8h", 0.3789, 0.8789, 0], ["In", "4a", 0, 0, 0.25]], "relaxed_in": "r²SCAN", "starting_structure": "a guess, made by putting other elements into another crystal's structure, and relaxing or resizing it with learned potentials"}, "values": {"plasma_frequency_eV": 1.75, "rms_fermi_velocity_1e5_m_per_s": 3.73, "resistivity_times_mean_free_path_1e-16_ohm_m2": 62.6, "lowest_plasma_frequency_eV": 1.74, "highest_plasma_frequency_eV": 1.76, "resistivity_times_mean_free_path_along_best_axis_1e-16_ohm_m2": 62.6, "resistivity_times_mean_free_path_along_worst_axis_1e-16_ohm_m2": 62.8}, "ground_state": {"method": "r²SCAN", "program": "dft", "energy_above_hull_meV_per_atom": 0, "magnetic_order": "none"}, "notes_on_the_results": {"notes": ["The plasma frequency is 1.76 eV in the ab plane and 1.74 along c, with a root mean square of 1.75. On their own k-mesh, these sums have 0.28 states per eV and atom at the Fermi level.", "The resistivity times λ is 62.6 × 10⁻¹⁶ Ω m² in the ab plane and 62.8 along c, with a harmonic mean of 62.6."]}, "run_times": {"this_property": ["r²SCAN single point with band energies, 12 runs (16 atoms, 5×5×5 k-mesh): from 12 s (bands at 20 k-points) to 83 s (bands at 940 k-points) on 16 vCPUs (AMD EPYC), summing to 8.7 min.", "BoltzTraP2, band interpolation and Boltzmann transport, 6 runs (16 atoms): from 3 s (6 bands, 20 irreducible k-points) to 35 s (7 bands, 1,881 irreducible k-points) on 4 vCPUs (AMD EPYC), summing to 56 s.", "Together these used 2.4 vCPU-hours."]}}